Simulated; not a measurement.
{"reaction": "TiBr4 + (CH3)2NNH2 → Ti(CH3N(CH3)NH)Br3 + HBr", "what": "Protolysis in the gas: the CH3N(CH3)NH of (CH3)2NNH2 takes the place of Br on Ti, and that leaves with its H.", "about": "One reaction of two uncharged molecules in the gas. The first is a precursor for atomic layer or chemical vapour deposition, a fragment of one or the product of its earlier exchanges, and the other a co-reactant, etchant, by-product or radical that it may meet. Such reactions run where doses overlap, and are only analogues of those on a surface. The reaction was listed by rule, so the same pair may react faster in another way, and its molecules may never have been made. Each is taken as a monomer, though some, such as BH3 and many of Al's, dimerise. Formulas show which atoms are joined, and no multiple bonds.", "method": {"program": "PySCF 2.15.1, in Gaussian basis sets with density fitting. Elements beyond Kr have scalar-relativistic core potentials, and lighter ones no relativity.", "search": "The learned potential OrbMol-v2 searched each molecule's shapes, conformers and spins. It sought the path from random guesses with the bonds half made, and by drawing the free molecules together, and followed each saddle down on both sides. Isomers of one complex are taken to interconvert freely.", "structures": "The lowest few forms of each molecule and the lowest path's saddles were relaxed in ωB97X-D3(BJ), in def2-TZVP with def2-SVP on C and H. So were that path's intermediates, and the reactants' complex and the deepest one where the potential binds them by over 34 kJ/mol, in one whole spin. That functional also gave the harmonic vibrations (by finite differences), the dipoles, the Mayer bond orders and the Hirshfeld charges, whose free atoms are spherical, spin-restricted Hartree–Fock ones.", "energies": "Single points on those structures in def2-TZVPD, with no counterpoise correction. ωB97M-V is the main method, and each molecule has the spin that is lowest in it. Open shells are unrestricted, and so is a singlet saddle, pair's complex or molecule with a partly filled d shell, where ωB97X-D3(BJ) finds that lower. Those states were tested for stability only in that functional, from which the others start. The d⁰ molecules of Cr, Ru and Os were tested too, unless a doubt says otherwise, but are taken as open shells only where all four functionals prefer that by 8 kJ/mol or more, since exact exchange favours it. Other singlet molecules are restricted and untested. r²SCAN has no exact exchange, and usually puts barriers too low. Spin–orbit coupling is left out, but for the levels of free O, OH and halogen atoms, which are from separate first-order PBE0 runs in our DFT code.", "thermal_terms": "Ideal gases at 1 bar, of rigid rotors with unscaled harmonic vibrations, each in one conformer. The entropy of modes under about 100 cm⁻¹ is damped by Grimme's formula. All the methods share these terms.", "rates": "Transition-state theory from the free reactants over each saddle, with Eckart's tunnelling. That is in series with their meeting, as hard spheres 5 Å across, and with the products' parting, by detailed balance with such a meeting (or for a single product, with its falling apart at kT/h). They're forward rates, in the limit of high pressure, with any complex in a steady state. An error of 10 kJ/mol changes one eightfold at 300 °C. The shared entropies' error can be tenfold too, and isn't in the spread."}, "known_errors": ["Against measurements on small molecules, ωB97M-V missed three of our five marks. Its reaction enthalpies are off by 7 kJ/mol on average (8%) in 27 cases with no transition metal, which passed, and by 20 (24%) in 14 with one, which missed. Its 16 rates of abstraction are off threefold on average, which passed. Its 12 other rates are off twentyfold, and their changes between like cases by 106%, which missed. The worst are its only two of transition metals: Ti(NMe2)4 with NH3 is ten million times too slow, for no known reason, and Fe(CO)4 with H2, which changes spin, 20,000 times too fast. Its 20 activation energies are off by 7 kJ/mol (42%), which missed. In that order CCSD(T), which lacks that Ti case, is off by 6%, 16%, elevenfold, eightfold and 21%. Four more cases have no calculated rate. Nearly all the rates are of silanes and germanes, and none is of Mo, W, Ru, Rh or Ir, nor of an exchange between centres, a silylation, an addition to an oxo or a transfer of O.", "In 47 random cases with a rate, most of them small, a separate search from other random starts gave one over ten times higher in 1 (2%), by 300,000 times, and over ten times lower in 2.", "DFT refines only the potential's lowest saddle for a stage, unless that fails. "], "molecules": {"TiBr4": {"spin": "singlet", "reacting_bonds": ["Ti–Br 2.30 Å, order 1.24"], "dipole_D": 0.0, "symmetry_number": 12}, "(CH3)2NNH2": {"spin": "singlet", "reacting_bonds": ["H–N 1.01 Å, order 0.99"], "dipole_D": 1.7, "symmetry_number": 1}, "Ti(CH3N(CH3)NH)Br3": {"spin": "singlet", "reacting_bonds": ["Ti–N 1.83 Å, order 1.05; summed over that group's 2 donor atoms, 1.46"], "dipole_D": 6.5, "symmetry_number": 1}, "HBr": {"spin": "singlet", "reacting_bonds": ["H–Br 1.42 Å, order 0.99"], "dipole_D": 0.95, "symmetry_number": 1}}, "reaction_enthalpy_at_298_K_kJ_mol": {"ωB97M-V": -17.2, "PW6B95-D3(BJ)": -8.0, "PBE0-D3(BJ)": -8.1, "r²SCAN-D4": -2.6, "range": "14.6 kJ/mol, 163% of their mean size", "signs": "agree"}, "of_which_zero_point_kJ_mol": -13.8, "reaction_entropy_at_298_K_J_mol_K": -15.4, "ωB97M-V_reaction_free_energy_at_1_bar_kJ_mol": {"100 °C": -11.4, "200 °C": -10.0, "300 °C": -8.8, "400 °C": -7.8}, "paths": [{"whole_spin": "singlet", "tries": 192, "path": "The lowest found. A lower one may exist.", "stages": [{"saddle_between": "the reactants' complex and the products' complex, by descents in DFT", "imaginary_mode_cm-1": "82i", "enthalpy_over_the_free_reactants_at_298_K_kJ_mol": {"ωB97M-V": 1.9, "PW6B95-D3(BJ)": 4.0, "PBE0-D3(BJ)": -7.2, "r²SCAN-D4": -4.1, "range": "11.2 kJ/mol, of values near zero", "signs": "differ"}, "of_which_zero_point_kJ_mol": -3.1, "entropy_at_298_K_J_mol_K": -182.7, "parting": ["Ti–Br 3.72 Å, order 0.11", "H–N 1.16 Å, order 0.56"], "forming": ["Ti–N 2.01 Å, order 0.72; summed over that group's 2 donor atoms, 1.18", "H–Br 1.83 Å, order 0.52"], "charge_on_the_first_reactants_atoms_e": -0.42, "structure_Å": "Ti 0.00 0.00 0.00; Br -0.21 -0.87 2.15; Br -0.37 1.79 -3.25; Br 0.68 -1.69 -1.42; Br 1.66 1.60 0.22; C -3.09 -0.03 0.61; H -2.70 0.40 1.53; H -3.34 -1.08 0.79; H -4.00 0.51 0.29; N -2.08 0.04 -0.45; C -2.59 -0.47 -1.75; H -3.50 0.07 -2.03; H -1.83 -0.33 -2.52; H -2.80 -1.54 -1.61; N -1.44 1.30 -0.53; H -1.85 2.02 0.04; H -1.16 1.62 -1.61"}], "lowest_complexes_found": [{"what": "the reactants' complex", "enthalpy_over_the_free_reactants_at_298_K_kJ_mol": {"ωB97M-V": -64.4, "PW6B95-D3(BJ)": -66.3, "PBE0-D3(BJ)": -65.7, "r²SCAN-D4": -56.2, "range": "10.1 kJ/mol, 16% of their mean size", "signs": "agree"}, "entropy_at_298_K_J_mol_K": -177.5, "parting": ["Ti–Br 2.44 Å, order 0.97", "H–N 1.01 Å, order 0.93"], "forming": ["Ti–N 2.19 Å, order 0.48; summed over that group's 2 donor atoms, 0.84", "H–Br 2.75 Å, order 0.00"], "charge_on_the_first_reactants_atoms_e": -0.42}]}], "rates": {"°C": [100, 200, 300, 400], "log10_rate_constant_cm3_per_molecule_and_s": {"ωB97M-V": [-16.3, -16.1, -15.9, -15.8], "PW6B95-D3(BJ)": [-16.6, -16.3, -16.1, -15.9], "PBE0-D3(BJ)": [-15.0, -15.1, -15.1, -15.0], "r²SCAN-D4": [-15.4, -15.4, -15.3, -15.3], "range": [1.6, 1.2, 1.0, 0.9]}, "ωB97M-V_log10_chance_per_collision": [-6.8, -6.6, -6.5, -6.4], "ωB97M-V_limited_at_300_°C_by": "a saddle", "ωB97M-V_tunnelling_factor_at_the_highest_saddle": [1.0, 1.0, 1.0, 1.0]}, "run_times": ["search over shapes, conformers and spins, with the learned potential OrbMol-v2, 4 runs (2 to 15 atoms): 14 to 56 s each on 4 vCPUs (AMD EPYC, Intel Xeon).", "ωB97X-D3(BJ) relaxations and vibrations, and single points in four functionals, in PySCF (5 atoms): 581 s on 8 vCPUs (AMD EPYC).", "ωB97X-D3(BJ) relaxations and vibrations, and single points in four functionals, in PySCF, 2 runs (2 to 12 atoms): 10 to 291 s each on 4 vCPUs (AMD EPYC).", "ωB97X-D3(BJ) relaxations and vibrations, and single points in four functionals, in PySCF (15 atoms): 991 s on 16 vCPUs (AMD EPYC).", "search for a reaction's path, with the learned potential OrbMol-v2, 2 runs (17 atoms): 251 to 790 s each on 16 vCPUs (AMD EPYC, Intel Xeon).", "ωB97X-D3(BJ) saddle search and vibrations, and single points in four functionals, in PySCF (17 atoms): 6,573 s on 16 vCPUs (AMD EPYC).", "ωB97X-D3(BJ) relaxation of a complex, its vibrations, and single points in four functionals, in PySCF (17 atoms): 2,834 s on 16 vCPUs (AMD EPYC)."]}